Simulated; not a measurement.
{"formula": "Ni2TiGe", "space_group": "P6_3/mmc", "property": "Bader charges", "method": {"name": "r²SCAN, with Bader's analysis of the density", "program": "our DFT code", "known_error": "In our tests on over 100 crystals, our DFT code's and VASP's mean charges of an element differed by 0.01 e in the median, and by about 0.3 e at most, in perchlorates, where our DFT code's match a calculation with all the electrons."}, "notes": ["A Bader charge is not an oxidation state: in a salt it's usually smaller, and in an alloy it also counts how the atoms share the space.", "Our own script averages the atoms' charges, and gives any maximum of the density on a bond between two like atoms of a non-metal or metalloid to those atoms.", "Electrons between the atoms, as in an electride, count as an atom's unless the density has a maximum there."], "structure": {"cell": {"a": 3.947, "c": 7.656}, "sites": [["Ni", "4f", "1/3", "2/3", 0.5869], ["Ti", "2c", "1/3", "2/3", 0.25], ["Ge", "2a", 0, 0, 0]], "relaxed_in": "r²SCAN", "starting_structure": "a guess, made by putting other elements into a known structure and scaling its cell"}, "values": {"mean_charges_e": {"Ni": -0.65, "Ti": 1.49, "Ge": -0.19}, "mean_basin_volumes_Å3": {"Ni": 13.2, "Ti": 9.9, "Ge": 15.4}}, "ground_state": {"method": "r²SCAN", "program": "our DFT code", "energy_above_hull_meV_per_atom": 44, "magnetic_order": "none"}, "run_times": {"this_property": ["Our DFT code, r²SCAN single point with Bader charges (8 atoms, 1,183 k-points): 32 s on 4 vCPUs (Intel Xeon)."]}}